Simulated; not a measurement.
{"formula": "Ra2NbF8", "space_group": "Cm", "property": "effective masses", "method": {"name": "r²SCAN without spin–orbit coupling or phonons, as the bare bands' conductivity masses, averaged over each edge's carriers at 300 K", "program": "The DFT code and BoltzTraP2 26.3.1"}, "notes": ["A carrier's mass is the harmonic mean over directions.", "The distance to the next band is the least at one k-point, among the states within 0.1 eV of the edge.", "The masses are averaged over magnetic domains.", "Spin–orbit coupling on its heavy atoms can change the masses markedly.", "The moments are held in their order, which a real crystal may have lost at 300 K. Another order, even of nearly the same energy, can halve or double a heavy mass.", "Values are capped at 50 mₑ. A heavier mass is only rough, and the interpolation's noise can make it far too light.", "The remaining notes are on the crystal's structure and ground state.", "Nearly all the compounds of Ra from which the hull is built are copies of like elements' compounds, so a missing competing phase is likelier than usual.", "r²SCAN can choose the wrong magnetic order, or give one to a crystal that really has none."], "caution": "Some of these results are doubtful; see the notes after them.", "structure": {"cell": {"a": 6.443, "b": 16.101, "c": 4.264, "beta": 124.68}, "sites": [["Ra", "4b", 0, 0.163, 0], ["Nb", "2a", 0.4902, 0, 0.0455], ["F", "2a", 0.1806, 0, 1.0545], ["F", "2a", 0.6034, 0, 0.6639], ["F", "4b", -0.0005, 0.2677, 0.4942], ["F", "4b", 0.2685, 0.4178, 0.3134], ["F", "4b", 0.2954, 0.1002, 0.7405]], "relaxed_in": "r²SCAN", "starting_structure": "a guess, made by putting other elements into another crystal's structure, with its cell estimated from like compounds, by learned potentials and a fit to DFT's volumes"}, "values": {"electron_mass_mₑ": 26, "electron_masses_by_direction_mₑ": {"along c": 9.2, "normal to the bc plane": "over 50", "along b": "over 50"}, "electron_density_of_states_mass_mₑ": 17, "effective_density_of_conduction_states_at_300_K_per_cm3": 1.7e+21, "distance_to_the_next_conduction_band_of_its_spin_eV": 0.44, "hole_mass_mₑ": "over 50", "hole_masses_by_direction_mₑ": {"at 7° from c": "over 50", "at 7° from the normal to the bc plane": "over 50", "along b": "over 50"}, "hole_density_of_states_mass_mₑ": 24, "effective_density_of_valence_states_at_300_K_per_cm3": 2.9e+21, "distance_to_the_next_valence_band_of_its_spin_eV": "over 3"}, "ground_state": {"method": "r²SCAN", "program": "dft", "energy_above_hull_meV_per_atom": 15, "magnetic_order": "antiferromagnetic"}, "notes_on_the_results": {"notes": ["Electrons: 9.21 mₑ along c, 130 normal to the bc plane and 730 along b, with a harmonic mean of 25.6. Their density-of-states mass, with all bands and valleys, is 16.6 mₑ. At the edge's own wavevector, the next band of its spin lies 0.48 eV higher. Among the states within 0.1 eV of the edge, that vertical distance falls to about 0.44 eV.", "Holes: 110 mₑ at 7° from c, 200 at 7° from the normal to the bc plane and 1100 along b, with a harmonic mean of 200. Their density-of-states mass, with all bands and valleys, is 23.5 mₑ. At the edge's own wavevector, the next band of its spin lies 4.36 eV lower. Among the states within 0.1 eV of the edge, that vertical distance falls to about 4.25 eV.", "The gap of these bands, 0.79 eV, is well under HSE06's, 2.33, so their edges may be other states than the real ones, or have other shapes.", "The magnetic cell is twice as large as the crystal's primitive cell. That folds the bands, so the next band can be the same one, brought from another wavevector.", "The remaining notes are on the crystal's structure and ground state.", "Without a U, the gap in r²SCAN of a compound with moments on an open d shell can be several times too narrow."], "on_the_method": {"known_error": "We have no test on magnets or on bands as narrow as its electrons' and holes', whose masses depend strongly on the functional, and whose real carriers often hop as small polarons."}}, "run_times": {"this_property": ["r²SCAN single point with band energies, 4 runs (22 atoms, 144 k-points, spin-polarised): from 2.3 min (bands at 74 k-points) to 8.8 min (bands at 320 k-points) on 16 vCPUs (Intel Xeon), summing to 22 min.", "BoltzTraP2, band interpolation and Boltzmann transport (22 atoms, 6 bands, 313 irreducible k-points): 4 s on 4 vCPUs (Intel Xeon).", "Together these used 6.0 vCPU-hours."]}}